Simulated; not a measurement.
{"formula": "Y6NiPt", "space_group": "Pmc2_1", "property": "magnetic ground state among collinear orders", "method": {"name": "r²SCAN", "program": "dft", "known_error": "On metals of V to Ni other than oxides and halides in our tests, it told rightly whether a magnet has a net moment or is an antiferromagnet in 82 of 96, made strong magnets' net moments 14% too large on average, and gave moments to 13 of 22 that have no magnetic order. Its competing phases and elements may have used any of our builds. Put on one zero, their energies agreed within 0.13 meV per atom in nine of ten, but about one magnetic run in fifty ended in another state."}, "notes": ["The moments are spins alone, and a site's is that within a sphere whose radius is about 0.4 of its atom's shortest bond.", "A label such as Y1 counts that element's sites, in the structure's order.", "The values with spin–orbit coupling rest on a further run, with no atom moved and the spins started along c. All the others leave it out.", "The polarisation is averaged over about 0.1 eV."], "caution": "Some of these results are doubtful; see the notes after them.", "values": {"magnetic_order": "ferromagnetic", "kind_of_order_is_decided_in_this_method": true, "net_moment_μB_per_formula_unit": 1.36, "magnetisation_T": 0.072, "site_moments_μB": {"Y1": 0.05, "Y2": 0.07, "Y3": 0.05, "Y4": 0.08, "Ni": 0.08, "Pt": 0.04}, "spin_polarisation_at_fermi_level_percent": 12, "with_spin_orbit": {"net_spin_moment_μB_per_formula_unit": 1.3}, "without_it_on_the_same_k_points": {"net_spin_moment_μB_per_formula_unit": 1.28}, "list_of_orders": [{"order": "parallel spins", "energy_meV_per_magnetic_atom": 0}, {"order": "no moments", "energy_meV_per_magnetic_atom": 11.4}]}, "structure": {"cell": {"a": 9.825, "b": 6.4, "c": 6.978}, "sites": [["Y", "2a", 0, 0.1051, 0], ["Y", "2b", 0.5, 0.3893, 0.0669], ["Y", "4c", 0.1791, 0.431, 0.3667], ["Y", "4c", 0.3113, 0.07, 0.7093], ["Ni", "2a", 0, 0.3041, 0.654], ["Pt", "2b", 0.5, 0.192, 0.4206]], "relaxed_in": "r²SCAN", "starting_structure": "a guess, made by putting other elements into another crystal's structure, and relaxing or resizing it with learned potentials"}, "ground_state": {"method": "r²SCAN", "program": "dft", "energy_above_hull_meV_per_atom": 3}, "notes_on_the_results": {"notes": ["By their coarse meshes of k-points, the list's energies can be several meV off.", "DFT often gives a metal weak moments that the real one lacks, so this one's may not be real.", "This is the lowest state found from 11 collinear starts. The list's distances and energies, per Y or Ni atom, are from rougher runs with fewer k-points, on the structure relaxed from parallel spins. With the two compared states relaxed and with the full k-points, the best other state lies 8.8 meV per Y or Ni atom higher."]}}